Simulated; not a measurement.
{"formula": "Ba2CdPoO6", "space_group": "Fm-3m", "property": "band gap", "method": {"name": "HSE06, without phonons or spin–orbit coupling, but for the values that name the coupling", "program": "dft", "known_error": "In our tests on 31 oxides and halides of Zn, Cd, Ga, In, Ge, Sn or Sb, HSE06's gap was nearly always narrower than the measured one, by 0.55 eV on average."}, "notes": ["The change that spin–orbit coupling makes to the gap is from HSE06 made self-consistent with it.", "The remaining notes are on the crystal's structure and ground state.", "Nearly all the compounds of Po from which the hull is built are copies of like elements' compounds, so a missing competing phase is likelier than usual."], "structure": {"cell": {"a": 8.54}, "sites": [["Ba", "8c", 0.25, 0.25, 0.25], ["Cd", "4a", 0, 0, 0], ["Po", "4b", 0.5, 0.5, 0.5], ["O", "24e", 0.2614, 0, 0]], "relaxed_in": "r²SCAN", "starting_structure": "a guess, made by putting other elements into another crystal's structure, with its cell estimated from like compounds, by learned potentials and a fit to DFT's volumes"}, "values": {"band_gap_eV": 0.89, "gap_type": "direct", "valence_top_at": "Γ", "conduction_bottom_at": "Γ", "least_direct_gap_eV": 0.89, "band_gap_with_spin_orbit_eV": 0.9, "least_direct_gap_with_spin_orbit_eV": 0.9}, "ground_state": {"method": "r²SCAN", "program": "dft", "energy_above_hull_meV_per_atom": 0, "band_gap_eV": 0.22, "band_gap_with_spin_orbit_eV": 0.24, "magnetic_order": "none"}, "notes_on_the_results": {"notes": ["The coupling changes the ground state's gap by at most a third, and on average narrows its direct gaps by under a third of the least one, so the bands are taken not to be inverted by it."]}, "run_times": {"this_property": ["HSE06 single point with band energies, 2 runs (10 atoms, 5×5×5 k-mesh): 26 s (bands at 2 k-points) and 38 s (bands at 3 k-points) on 16 vCPUs (AMD EPYC).", "HSE06+SOC single point (10 atoms, 5×5×5 k-mesh): 3.2 min on 16 vCPUs (Intel Xeon).", "HSE06+SOC single point with band energies (10 atoms, 5×5×5 k-mesh, bands at 2 k-points): 4.0 min on 16 vCPUs (Intel Xeon).", "Together these used 2.2 vCPU-hours."]}}